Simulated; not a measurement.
{"formula": "AgGaP2O7", "space_group": "P2_1/c", "property": "elastic stiffness", "method": {"name": "r²SCAN, from the stresses under small strains with the atoms relaxed, at 0 K", "program": "dft", "known_error": "In our tests of r²SCAN on semiconductors and insulators without moments, the bulk modulus was typically 6% from the measured one (167 crystals), and the shear modulus 4%, mostly too high (57)."}, "notes": ["The remaining notes are on the crystal's structure and ground state.", "r²SCAN puts Cu's and Ag's filled d levels too high, so such a compound's gap is typically 0.8 to 1.5 eV too narrow, and can close."], "caution": "Some of these results are doubtful; see the notes after them.", "structure": {"cell": {"a": 7.037, "b": 9.907, "c": 8.049, "beta": 109.22}, "sites": [["Ag", "4e", 0.1639, 0.1826, 0.0599], ["Ga", "4e", 0.233, 0.6053, 0.2608], ["P", "4e", 0.1412, 0.59, 0.8259], ["P", "4e", 0.461, 0.6427, 0.6966], ["O", "4e", 0.0182, 0.0272, 0.2224], ["O", "4e", 0.0733, 0.7233, 0.7273], ["O", "4e", 0.1431, 0.5973, 0.0113], ["O", "4e", 0.3178, 0.621, 0.5128], ["O", "4e", 0.3333, 0.0802, 0.7696], ["O", "4e", 0.3662, 0.564, 0.8263], ["O", "4e", 0.4809, 0.7094, 0.2573]], "relaxed_in": "r²SCAN", "starting_structure": "a guess, made by putting other elements into another crystal's structure, and relaxing or resizing it with learned potentials"}, "values": {"bulk_modulus_GPa": null, "shear_modulus_GPa": null, "young_modulus_GPa": null, "poisson_ratio": null, "elastically_stable": null, "elastic_constants_GPa": null, "density_g_per_cm3": 4.41}, "ground_state": {"method": "r²SCAN", "program": "dft", "energy_above_hull_meV_per_atom": 0, "magnetic_order": "none"}, "notes_on_the_results": {"notes": ["A strain of about 1% moves atoms by up to 0.44 Å, too far for the stresses to be taken as linear in it, so there are no reliable elastic constants. The crystal is very soft along that motion, or unstable. Atoms of the site O3, counting that element's sites in the structure's order, move furthest, one of them roughly along [1−10], under the strain ε₅ = +1.5%, ε₆ = −1.5% (x along a and y in the plane of a and b).", "A linear fit to the stresses all the same gives, in GPa, C₁₁ = 96.0, C₁₂ = 36.9, C₁₃ = 43.2, C₂₂ = 129, C₂₃ = 37.3, C₃₃ = 184, C₄₄ = 15.6, C₅₅ = 9.9, C₆₆ = 50.2, C₁₅ = 12.2, C₂₅ = 26.3, C₃₅ = 19.1, C₄₆ = 13.2 (atoms relaxed under strains of about 1%, x along a and y in the plane of a and b). Hill's mean of those gives a bulk modulus of 50.1 GPa and a shear modulus of 23.1 GPa. These numbers may be far off, and don't count as results."]}, "run_times": {"this_property": ["r²SCAN relaxation in a fixed cell for the elastic constants, 8 runs (44 atoms, 40 k-points): from 46 s (6 steps) to 2.9 min (11 steps) on 16 vCPUs (Intel Xeon), summing to 13 min."]}}